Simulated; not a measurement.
{"reaction": "Al(OH)Cl2 + H2O → Al(OH)2Cl + HCl", "what": "Protolysis in the gas: the OH of H2O takes the place of Cl on Al, and that leaves with its H.", "about": "One reaction of two uncharged molecules in the gas. The first is a precursor for atomic layer or chemical vapour deposition, a fragment of one or the product of its earlier exchanges, and the other a co-reactant, etchant, by-product or radical that it may meet. Such reactions run where doses overlap, and are only analogues of those on a surface. The reaction was listed by rule, so the same pair may react faster in another way, and its molecules may never have been made. Each is taken as a monomer, though some, such as BH3 and many of Al's, dimerise. Formulas show which atoms are joined, and no multiple bonds.", "method": {"program": "PySCF 2.15.1, in Gaussian basis sets with density fitting. Elements beyond Kr have scalar-relativistic core potentials, and lighter ones no relativity.", "search": "The learned potential OrbMol-v2 searched each molecule's shapes, conformers and spins. It sought the path from random guesses with the bonds half made, and by drawing the free molecules together, and followed each saddle down on both sides. Isomers of one complex are taken to interconvert freely.", "structures": "The lowest few forms of each molecule and the lowest path's saddles were relaxed in ωB97X-D3(BJ), in def2-TZVP with def2-SVP on C and H. So were that path's intermediates, and the reactants' complex and the deepest one where the potential binds them by over 34 kJ/mol, in one whole spin. That functional also gave the harmonic vibrations (by finite differences), the dipoles, the Mayer bond orders and the Hirshfeld charges, whose free atoms are spherical, spin-restricted Hartree–Fock ones.", "energies": "Single points on those structures in def2-TZVPD, with no counterpoise correction. ωB97M-V is the main method, and each molecule has the spin that is lowest in it. Open shells are unrestricted, and so is a singlet saddle, pair's complex or molecule with a partly filled d shell, where ωB97X-D3(BJ) finds that lower. Those states were tested for stability only in that functional, from which the others start. The d⁰ molecules of Cr, Ru and Os were tested too, unless a doubt says otherwise, but are taken as open shells only where all four functionals prefer that by 8 kJ/mol or more, since exact exchange favours it. Other singlet molecules are restricted and untested. r²SCAN has no exact exchange, and usually puts barriers too low. Spin–orbit coupling is left out, but for the levels of free O, OH and halogen atoms, which are from separate first-order PBE0 runs in our DFT code.", "CCSD(T)": "On restricted Hartree–Fock orbitals with a frozen core, in def2-TZVPP, plus MP2's change on going to def2-QZVPP. It isn't extrapolated to a complete basis. Transition metals' outer s and p shells, and the d shells of Ga to Br and In to I, are correlated in these valence bases with no counterpoise correction, which overbinds their saddles and complexes (by up to 26 kJ/mol, or 39%, in a few tests in MP2).", "thermal_terms": "Ideal gases at 1 bar, of rigid rotors with unscaled harmonic vibrations, each in one conformer. The entropy of modes under about 100 cm⁻¹ is damped by Grimme's formula. All the methods share these terms.", "rates": "Transition-state theory from the free reactants over each saddle, with Eckart's tunnelling. That is in series with their meeting, as hard spheres 5 Å across, and with the products' parting, by detailed balance with such a meeting (or for a single product, with its falling apart at kT/h). They're forward rates, in the limit of high pressure, with any complex in a steady state. An error of 10 kJ/mol changes one eightfold at 300 °C. The shared entropies' error can be tenfold too, and isn't in the spread."}, "known_errors": ["Against measurements on small molecules, ωB97M-V missed three of our five marks. Its reaction enthalpies are off by 7 kJ/mol on average (8%) in 27 cases with no transition metal, which passed, and by 20 (24%) in 14 with one, which missed. Its 16 rates of abstraction are off threefold on average, which passed. Its 12 other rates are off twentyfold, and their changes between like cases by 106%, which missed. The worst are its only two of transition metals: Ti(NMe2)4 with NH3 is ten million times too slow, for no known reason, and Fe(CO)4 with H2, which changes spin, 20,000 times too fast. Its 20 activation energies are off by 7 kJ/mol (42%), which missed. In that order CCSD(T), which lacks that Ti case, is off by 6%, 16%, elevenfold, eightfold and 21%. Four more cases have no calculated rate. Nearly all the rates are of silanes and germanes, and none is of Mo, W, Ru, Rh or Ir, nor of an exchange between centres, a silylation, an addition to an oxo or a transfer of O.", "In 47 random cases with a rate, most of them small, a separate search from other random starts gave one over ten times higher in 1 (2%), by 300,000 times, and over ten times lower in 2.", "DFT refines only the potential's lowest saddle for a stage, unless that fails. "], "molecules": {"Al(OH)Cl2": {"spin": "singlet", "reacting_bonds": ["Al–Cl 2.07 Å, order 1.25"], "charges_e": ["Al +0.61"], "dipole_D": 1.69, "symmetry_number": 1}, "H2O": {"spin": "singlet", "reacting_bonds": ["H–O 0.96 Å, order 1.00"], "dipole_D": 2.05, "symmetry_number": 2}, "Al(OH)2Cl": {"spin": "singlet", "reacting_bonds": ["Al–O 1.68 Å, order 1.26"], "charges_e": ["Al +0.67"], "dipole_D": 1.82, "symmetry_number": 1}, "HCl": {"spin": "singlet", "reacting_bonds": ["H–Cl 1.28 Å, order 0.99"], "dipole_D": 1.26, "symmetry_number": 1}}, "reaction_enthalpy_at_298_K_kJ_mol": {"ωB97M-V": 17.0, "PW6B95-D3(BJ)": 18.7, "PBE0-D3(BJ)": 22.0, "r²SCAN-D4": 17.7, "CCSD(T)": 16.3, "range": "5.7 kJ/mol, 31% of their mean size", "signs": "agree"}, "of_which_zero_point_kJ_mol": -5.9, "reaction_entropy_at_298_K_J_mol_K": -6.8, "ωB97M-V_reaction_free_energy_at_1_bar_kJ_mol": {"100 °C": 19.4, "200 °C": 19.9, "300 °C": 20.2, "400 °C": 20.4}, "paths": [{"whole_spin": "singlet", "tries": 72, "path": "The lowest found. A lower one may exist.", "stages": [{"no_barrier": "On the potential the free products can fall together into the reactants' complex with no barrier. ωB97X-D3(BJ) single points at 18 places on that approach, from +0 to -144 kJ/mol over those molecules in their lowest spins, show none over 4 kJ/mol, though one between two of them wouldn't show, and that functional and basis tend to bind more than ωB97M-V does."}], "lowest_complexes_found": [{"what": "the reactants' complex", "enthalpy_over_the_free_reactants_at_298_K_kJ_mol": {"ωB97M-V": -106.2, "PW6B95-D3(BJ)": -103.6, "PBE0-D3(BJ)": -105.1, "r²SCAN-D4": -108.3, "range": "4.7 kJ/mol, 4% of their mean size", "signs": "agree"}, "entropy_at_298_K_J_mol_K": -134.4, "parting": ["Al–Cl 2.12 Å, order 1.13", "H–O 0.97 Å, order 0.94"], "forming": ["Al–O 1.95 Å, order 0.56", "H–Cl 2.86 Å, order 0.00"], "charge_on_the_first_reactants_atoms_e": -0.3}]}], "rates": {"no_saddle": "The methods enter only by the reaction's free energy, so their agreement says nothing of the rate's error.", "°C": [100, 200, 300, 400], "log10_rate_constant_cm3_per_molecule_and_s": {"ωB97M-V": [-12.1, -11.5, -11.1, -10.8], "PW6B95-D3(BJ)": [-12.3, -11.7, -11.3, -11.0], "PBE0-D3(BJ)": [-12.8, -12.1, -11.6, -11.2], "r²SCAN-D4": [-12.2, -11.6, -11.2, -10.9], "CCSD(T)": [-12.0, -11.4, -11.1, -10.8], "range": [0.8, 0.7, 0.5, 0.4]}, "ωB97M-V_log10_chance_per_collision": [-2.8, -2.3, -2.0, -1.7], "ωB97M-V_limited_at_300_°C_by": "the products' parting, so this is only a ceiling, and the need to line up can make the real rate far lower"}, "run_times": ["search over shapes, conformers and spins, with the learned potential OrbMol-v2, 4 runs (2 to 6 atoms): 10 to 30 s each on 4 vCPUs (AMD EPYC, Intel Xeon).", "ωB97X-D3(BJ) relaxations and vibrations, and single points in four functionals, in PySCF, 4 runs (2 to 6 atoms): 8 to 240 s each on 4 vCPUs (AMD EPYC, Intel Xeon).", "search for a reaction's path, with the learned potential OrbMol-v2 (8 atoms): 118 s on 16 vCPUs (Intel Xeon).", "ωB97X-D3(BJ) single points along a path, in PySCF (8 atoms): 98 s on 8 vCPUs (AMD EPYC).", "ωB97X-D3(BJ) relaxation of a complex, its vibrations, and single points in four functionals, in PySCF (8 atoms): 275 s on 8 vCPUs (AMD EPYC).", "CCSD(T) in a triple-zeta basis, and MP2 in that and a quadruple-zeta one, in PySCF, 4 runs (2 to 6 atoms): 4 to 182 s each on 4 vCPUs (AMD EPYC)."]}